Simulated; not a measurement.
{"formula": "SrLaSi4N7", "space_group": "P6_3mc", "property": "orbital make-up of the electronic states", "method": {"name": "r²SCAN, with Löwdin's projections of the states", "program": "our DFT code", "known_error": "In our tests on 61 crystals, our DFT code and VASP agreed within 0.05 eV on a centre and 1 point on a share nine times in ten, but another choice of orbitals often changes a share by 10 to 60% of itself, and typically moves a centre by 0.1 eV, or by 0.3 for an early metal's d and 0.7 for a metal's p."}, "notes": ["Our DFT code projects the states on free atoms' orbitals, made orthogonal by Löwdin's method, and our own script averages over energy, so counts and shares are approximate.", "A shell's centre is the mean energy of the middle 80% of its filled states, over all its element's atoms, and its marks are the means around their 10% and 90% points. Its count includes its share of the bonds, so a formally empty shell has one too.", "What a shell has below the lowest energy that is counted, as in the 2s bands of N, O and F, is left out, so its count can be short.", "Energies are from the valence-band top, and states are counted down to −12 eV. A shell may have gaps between its marks, so its centre is a mean and needn't be a level. Weight in a distant band can pull a mark far out, and the centre too.", "The shares of the highest filled and the lowest empty state are means over any states that are degenerate with them. Those within 0.3 eV can differ, since a flatter band nearby can outweigh that state.", "The empty d shell of Sr is projected on for the shares, and not for the counts.", "The d shells of Sr and La are wide enough to take in part of the neighbours' states, so their weight in the filled states can be too high.", "The f shell of La is empty in the free atom, so its count is mixed in from other states, and its weight in the filled states depends much on the projection.", "r²SCAN puts the empty f levels of La too low, so their share of the lowest empty states can be too high.", "The remaining notes are on the crystal's structure and ground state.", "The gap in r²SCAN is typically 20 to 30% too narrow, by our tests."], "caution": "Some of these results are doubtful; see the notes after them.", "structure": {"cell": {"a": 6.14, "c": 10.067}, "sites": [["Sr", "2b", "1/3", "2/3", 0], ["La", "2b", "1/3", "2/3", 0.363], ["Si", "2a", 0, 0, 0.4424], ["Si", "6c", 0.1744, 0.8256, 0.671], ["N", "2a", 0, 0, 0.253], ["N", "6c", 0.1483, 0.8517, 0.5041], ["N", "6c", 0.4849, 0.5151, 0.717]], "relaxed_in": "r²SCAN", "starting_structure": "a guess, made by putting other elements into another crystal's structure, and relaxing or resizing it with learned potentials"}, "values": {"filled_shells": {"La 5d": {"electrons_per_atom": 1.4, "centre_eV": -3.01, "lower_mark_eV": -6.1, "upper_mark_eV": -0.9}, "La 4f": {"electrons_per_atom": 0.3, "centre_eV": -1.62, "lower_mark_eV": -4.6, "upper_mark_eV": -0.6}, "Si 3p": {"electrons_per_atom": 1.2, "centre_eV": -4.8, "lower_mark_eV": -7.2, "upper_mark_eV": -2.5}, "N 2p": {"electrons_per_atom": 4.4, "centre_eV": -3.1, "lower_mark_eV": -6.7, "upper_mark_eV": -0.8}}, "shares_within_0.3_eV_of_the_valence_band_top_percent": {"N 2p": 90, "Sr 4d": 3, "La 5d": 2, "Si 3p": 1, "La 4f": 1, "the rest": 3}, "shares_within_0.3_eV_of_the_conduction_band_bottom_percent": {"Si 3p": 20, "La 5d": 9, "N 2p": 8, "La 4f": 3, "Sr 4d": 1, "the rest": 59}, "shares_of_the_highest_filled_state_percent": {"N 2p": 92, "La 5d": 2, "La 4f": 2, "Sr 4d": 1, "Si 3p": 1, "the rest": 2}, "shares_of_the_lowest_empty_state_percent": {"Si 3p": 19, "La 5d": 7, "N 2p": 5, "La 4f": 2, "the rest": 66}}, "ground_state": {"method": "r²SCAN", "program": "our DFT code", "energy_above_hull_meV_per_atom": 115, "magnetic_order": "none"}, "notes_on_the_results": {"notes": ["The rest of the states lies in shells that aren't named, such as most elements' outer s, or in no orbital, as between the atoms. At the conduction-band bottom it is so large that the named shells are a poor description. Most metals' empty p shells aren't projected on, so their neighbours' counts and shares take in part of that weight."]}, "run_times": {"this_property": ["Our DFT code, r²SCAN single point with density of states, 2 runs (26 atoms, 75 k-points, 726-point k-mesh for the density of states): 36 to 40 s each on 16 vCPUs (AMD EPYC).", "Of these, the runs added for the analysis of the shells (methods run: r²SCAN) used 11 vCPU-minutes.", "Of these, the runs added for the analysis of the band edges (methods run: r²SCAN) used 9.6 vCPU-minutes.", "A calculation may also rest on runs that weren't added for it."]}}